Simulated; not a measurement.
{"formula": "La3RhO7", "space_group": "Cmcm", "property": "magnetic ground state among collinear orders", "method": {"name": "r²SCAN", "program": "dft", "known_error": "On insulators without a U in our tests, it told rightly whether a magnet has a net moment or is an antiferromagnet in 124 of 135, missed measured ordered moments by 0.4 μB on average, and gave an order to 9 of 22 that really have none. Its competing phases and elements may have used one too. Put on one zero, their energies agreed within 0.13 meV per atom in nine of ten, but about one magnetic run in fifty ended in another state."}, "notes": ["The moments are spins alone, and a site's is that within a sphere whose radius is about 0.4 of its atom's shortest bond. That holds only a third to three quarters of a 4d or 5d ion's spin.", "A label such as O1 counts that element's sites, in the structure's order."], "caution": "Some of these results are doubtful; see the notes after them.", "structure": {"cell": {"a": 11.258, "b": 7.385, "c": 7.602}, "sites": [["La", "4a", 0, 0, 0], ["La", "8g", 0.2175, 0.3219, 0.25], ["Rh", "4b", 0, 0.5, 0], ["O", "4c", 0, 0.4095, 0.25], ["O", "8g", 0.13, 0.0328, 0.25], ["O", "16h", 0.1247, 0.3202, 0.544]], "relaxed_in": "r²SCAN", "starting_structure": "a guess, made by putting other elements into another crystal's structure, and relaxing or resizing it with learned potentials"}, "values": {"magnetic_order": "ferromagnetic", "kind_of_order_is_decided_in_this_method": false, "net_moment_μB_per_formula_unit": 2.0, "magnetisation_T": 0.15, "site_moments_μB": {"Rh": 0.89, "O1": 0.09, "O3": 0.17}, "list_of_orders": [{"order": "parallel spins", "energy_meV_per_magnetic_atom": 0}, {"order": "spins opposed in none of the Rh–Rh pairs at 3.80 Å and half at 6.73 Å", "energy_meV_per_magnetic_atom": 0.6}, {"order": "spins opposed in none of the Rh–Rh pairs at 3.80 Å and all at 6.73 Å", "energy_meV_per_magnetic_atom": 2.4}, {"order": "spins opposed in half of the Rh–Rh pairs at 3.80 Å and half at 6.73 Å", "energy_meV_per_magnetic_atom": 4.8}, {"order": "spins opposed in all of the Rh–Rh pairs at 3.80 Å and half at 6.73 Å", "energy_meV_per_magnetic_atom": 15.0}]}, "ground_state": {"method": "r²SCAN", "program": "dft", "energy_above_hull_meV_per_atom": 23}, "notes_on_the_results": {"notes": ["By their coarse meshes of k-points, the list's energies can be several meV off.", "The magnetic order is undecided, since the lowest states are too close to rank with confidence. One of them has opposed spins and no net moment, and the values are for another. The pairs that O bridges at over 140° are Rh–O–Rh at 3.80 Å (141°).", "This is the lowest state found from ten collinear starts. The list's distances and energies, per Rh, are from rougher runs with fewer k-points, on the structure relaxed from parallel spins. With the full k-points, and relaxed only where that promised a gain, the best other state lies 0.6 meV per Rh higher. The list leaves out further states, from +5.3 up.", "Without a U, the gap in r²SCAN of a compound with moments on an open d shell can be several times too narrow.", "The ground state leaves out spin–orbit coupling, which is strong on Rh, and can change or remove the moments, and with them the order and any gap."]}}